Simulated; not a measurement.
{"formula": "Y2GeSi", "space_group": "Pmc2_1", "property": "Bader charges", "method": {"name": "r²SCAN, with Bader's analysis of the density", "program": "our DFT code", "known_error": "In our tests on over 100 crystals, our DFT code's and VASP's mean charges of an element differed by 0.01 e in the median, and by about 0.3 e at most, in perchlorates, where our DFT code's match a calculation with all the electrons."}, "notes": ["A Bader charge is not an oxidation state: in a salt it's usually smaller, and in an alloy it also counts how the atoms share the space.", "Our own script averages the atoms' charges, and gives any maximum of the density on a bond between two like atoms of a non-metal or metalloid to those atoms.", "Electrons between the atoms, as in an electride, count as an atom's unless the density has a maximum there."], "values": {"mean_charges_e": {"Y": 1.51, "Ge": -1.55, "Si": -1.47}, "mean_basin_volumes_Å3": {"Y": 17.0, "Ge": 27.6, "Si": 27.1}}, "structure": {"cell": {"a": 3.886, "b": 5.743, "c": 7.954}, "sites": [["Y", "2a", 0, 0.1313, 0], ["Y", "2b", 0.5, 0.3642, 0.3595], ["Ge", "2a", 0, 0.3848, 0.641], ["Si", "2b", 0.5, 0.1149, 0.7201]], "relaxed_in": "r²SCAN", "starting_structure": "a guess, made by putting other elements into another crystal's structure, and relaxing or resizing it with learned potentials"}, "ground_state": {"method": "r²SCAN", "program": "our DFT code", "energy_above_hull_meV_per_atom": 7, "magnetic_order": "none"}, "run_times": {"this_property": ["Our DFT code, r²SCAN single point with Bader charges (8 atoms, 490 k-points): 47 s on 4 vCPUs (Intel Xeon)."]}}